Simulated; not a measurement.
{"reaction": "Ga(C2H5)2F + HF → Ga(C2H5)F2 + C2H6", "what": "Protolysis in the gas: the F of HF takes the place of C2H5 on Ga, and that leaves with its H.", "about": "One reaction of two uncharged molecules in the gas. The first is a precursor for atomic layer or chemical vapour deposition, a fragment of one or the product of its earlier exchanges, and the other a co-reactant, etchant, by-product or radical that it may meet. Such reactions run where doses overlap, and are only analogues of those on a surface. The reaction was listed by rule, so the same pair may react faster in another way, and its molecules may never have been made. Each is taken as a monomer, though some, such as BH3 and many of Al's, dimerise. Formulas show which atoms are joined, and no multiple bonds.", "method": {"program": "PySCF 2.15.1, in Gaussian basis sets with density fitting. Elements beyond Kr have scalar-relativistic core potentials, and lighter ones no relativity.", "search": "The learned potential OrbMol-v2 searched each molecule's shapes, conformers and spins. It sought the path from random guesses with the bonds half made, and by drawing the free molecules together, and followed each saddle down on both sides. Isomers of one complex are taken to interconvert freely.", "structures": "The lowest few forms of each molecule and the lowest path's saddles were relaxed in ωB97X-D3(BJ), in def2-TZVP with def2-SVP on C and H. So were that path's intermediates, and the reactants' complex and the deepest one where the potential binds them by over 34 kJ/mol, in one whole spin. That functional also gave the harmonic vibrations (by finite differences), the dipoles, the Mayer bond orders and the Hirshfeld charges, whose free atoms are spherical, spin-restricted Hartree–Fock ones.", "energies": "Single points on those structures in def2-TZVPD, with no counterpoise correction. ωB97M-V is the main method, and each molecule has the spin that is lowest in it. Open shells are unrestricted, and so is a singlet saddle, pair's complex or molecule with a partly filled d shell, where ωB97X-D3(BJ) finds that lower. Those states were tested for stability only in that functional, from which the others start. The d⁰ molecules of Cr, Ru and Os were tested too, unless a doubt says otherwise, but are taken as open shells only where all four functionals prefer that by 8 kJ/mol or more, since exact exchange favours it. Other singlet molecules are restricted and untested. r²SCAN has no exact exchange, and usually puts barriers too low. Spin–orbit coupling is left out, but for the levels of free O, OH and halogen atoms, which are from separate first-order PBE0 runs in our DFT code.", "CCSD(T)": "On restricted Hartree–Fock orbitals with a frozen core, in def2-TZVPP, plus MP2's change on going to def2-QZVPP. It isn't extrapolated to a complete basis. Transition metals' outer s and p shells, and the d shells of Ga to Br and In to I, are correlated in these valence bases with no counterpoise correction, which overbinds their saddles and complexes (by up to 26 kJ/mol, or 39%, in a few tests in MP2).", "thermal_terms": "Ideal gases at 1 bar, of rigid rotors with unscaled harmonic vibrations, each in one conformer. The entropy of modes under about 100 cm⁻¹ is damped by Grimme's formula. All the methods share these terms.", "rates": "Transition-state theory from the free reactants over each saddle, with Eckart's tunnelling. That is in series with their meeting, as hard spheres 5 Å across, and with the products' parting, by detailed balance with such a meeting (or for a single product, with its falling apart at kT/h). They're forward rates, in the limit of high pressure, with any complex in a steady state. An error of 10 kJ/mol changes one eightfold at 300 °C. The shared entropies' error can be tenfold too, and isn't in the spread."}, "known_errors": ["Against measurements on small molecules, ωB97M-V missed three of our five marks. Its reaction enthalpies are off by 7 kJ/mol on average (8%) in 27 cases with no transition metal, which passed, and by 20 (24%) in 14 with one, which missed. Its 16 rates of abstraction are off threefold on average, which passed. Its 12 other rates are off twentyfold, and their changes between like cases by 106%, which missed. The worst are its only two of transition metals: Ti(NMe2)4 with NH3 is ten million times too slow, for no known reason, and Fe(CO)4 with H2, which changes spin, 20,000 times too fast. Its 20 activation energies are off by 7 kJ/mol (42%), which missed. In that order CCSD(T), which lacks that Ti case, is off by 6%, 16%, elevenfold, eightfold and 21%. Four more cases have no calculated rate. Nearly all the rates are of silanes and germanes, and none is of Mo, W, Ru, Rh or Ir, nor of an exchange between centres, a silylation, an addition to an oxo or a transfer of O.", "In 47 random cases with a rate, most of them small, a separate search from other random starts gave one over ten times higher in 1 (2%), by 300,000 times, and over ten times lower in 2.", "DFT refines only the potential's lowest saddle for a stage, unless that fails. "], "molecules": {"Ga(C2H5)2F": {"spin": "singlet", "reacting_bonds": ["Ga–C 1.96 Å, order 1.03"], "charges_e": ["Ga +0.57"], "dipole_D": 2.78, "symmetry_number": 2}, "HF": {"spin": "singlet", "reacting_bonds": ["H–F 0.93 Å, order 0.97"], "dipole_D": 1.9, "symmetry_number": 1}, "Ga(C2H5)F2": {"spin": "singlet", "reacting_bonds": ["Ga–F 1.75 Å, order 0.98"], "charges_e": ["Ga +0.67"], "dipole_D": 3.73, "symmetry_number": 1}, "C2H6": {"spin": "singlet", "reacting_bonds": ["H–C 1.10 Å, order 0.98"], "dipole_D": 0.0, "symmetry_number": 6}}, "reaction_enthalpy_at_298_K_kJ_mol": {"ωB97M-V": -105.9, "PW6B95-D3(BJ)": -110.4, "PBE0-D3(BJ)": -102.6, "r²SCAN-D4": -112.6, "CCSD(T)": -99.9, "range": "12.7 kJ/mol, 12% of their mean size", "signs": "agree"}, "of_which_zero_point_kJ_mol": 8.0, "reaction_entropy_at_298_K_J_mol_K": 10.4, "ωB97M-V_reaction_free_energy_at_1_bar_kJ_mol": {"100 °C": -110.2, "200 °C": -111.5, "300 °C": -112.7, "400 °C": -113.8}, "paths": [{"whole_spin": "singlet", "tries": 176, "path": "The lowest found. A lower one may exist.", "stages": [{"saddle_between": "the reactants' complex and the products' complex, by descents on the potential, whose saddle is like this one", "imaginary_mode_cm-1": "1001i", "enthalpy_over_the_free_reactants_at_298_K_kJ_mol": {"ωB97M-V": 23.6, "PW6B95-D3(BJ)": 25.3, "PBE0-D3(BJ)": 17.3, "r²SCAN-D4": 5.1, "CCSD(T)": 31.4, "range": "26.3 kJ/mol, 128% of their mean size", "signs": "agree"}, "of_which_zero_point_kJ_mol": -0.1, "entropy_at_298_K_J_mol_K": -142.5, "parting": ["Ga–C 2.12 Å, order 0.65", "H–F 1.14 Å, order 0.47"], "forming": ["Ga–F 2.04 Å, order 0.42", "H–C 1.47 Å, order 0.36"], "charge_on_the_first_reactants_atoms_e": 0.09, "structure_Å": "Ga 0.00 0.00 0.00; C -0.34 -0.58 -2.01; H -1.14 -0.23 -2.69; H 0.52 0.04 -2.32; C -0.08 -2.08 -2.22; H 0.15 -2.31 -3.27; H 0.76 -2.44 -1.61; H -0.96 -2.68 -1.94; C 0.65 -1.26 1.34; H 0.82 -0.69 2.27; H 1.65 -1.62 1.02; C -0.30 -2.43 1.57; H 0.08 -3.12 2.34; H -0.45 -3.03 0.65; H -1.30 -2.09 1.89; F 0.44 1.71 -0.02; F -2.03 -0.01 -0.16; H -1.46 -0.27 -1.11"}], "lowest_complexes_found": [{"what": "the reactants' complex", "enthalpy_over_the_free_reactants_at_298_K_kJ_mol": {"ωB97M-V": -51.6, "PW6B95-D3(BJ)": -48.5, "PBE0-D3(BJ)": -49.8, "r²SCAN-D4": -57.9, "range": "9.4 kJ/mol, 18% of their mean size", "signs": "agree"}, "entropy_at_298_K_J_mol_K": -136.2, "parting": ["Ga–C 1.95 Å, order 1.04", "H–F 0.98 Å, order 0.79"], "forming": ["Ga–F 2.29 Å, order 0.24", "H–C 3.36 Å, order 0.00"], "other_bonds_between_the_two": ["F–H 1.50 Å, order 0.17"], "charge_on_the_first_reactants_atoms_e": -0.01}]}], "rates": {"°C": [100, 200, 300, 400], "log10_rate_constant_cm3_per_molecule_and_s": {"ωB97M-V": [-16.9, -16.1, -15.5, -15.1], "PW6B95-D3(BJ)": [-17.1, -16.3, -15.7, -15.2], "PBE0-D3(BJ)": [-16.0, -15.4, -15.0, -14.6], "r²SCAN-D4": [-14.3, -14.1, -13.8, -13.7], "CCSD(T)": [-17.9, -16.9, -16.2, -15.7], "range": [3.6, 2.8, 2.4, 2.0]}, "ωB97M-V_log10_chance_per_collision": [-7.6, -6.8, -6.3, -5.9], "ωB97M-V_limited_at_300_°C_by": "a saddle", "ωB97M-V_tunnelling_factor_at_the_highest_saddle": [1.9, 1.5, 1.3, 1.2]}, "run_times": ["search over shapes, conformers and spins, with the learned potential OrbMol-v2, 4 runs (2 to 16 atoms): 12 to 54 s each on 4 vCPUs (AMD EPYC).", "ωB97X-D3(BJ) relaxations and vibrations, and single points in four functionals, in PySCF, 2 runs (10 to 16 atoms): 179 to 771 s each on 8 vCPUs (AMD EPYC, Intel Xeon).", "ωB97X-D3(BJ) relaxations and vibrations, and single points in four functionals, in PySCF, 2 runs (2 to 8 atoms): 10 to 34 s each on 4 vCPUs (AMD EPYC).", "search for a reaction's path, with the learned potential OrbMol-v2, 2 runs (18 atoms): 490 to 573 s each on 16 vCPUs (AMD EPYC).", "ωB97X-D3(BJ) saddle search and vibrations, and single points in four functionals, in PySCF (18 atoms): 1,127 s on 8 vCPUs (AMD EPYC).", "ωB97X-D3(BJ) relaxation of a complex, its vibrations, and single points in four functionals, in PySCF (18 atoms): 1,077 s on 8 vCPUs (AMD EPYC).", "CCSD(T) in a triple-zeta basis, and MP2 in that and a quadruple-zeta one, in PySCF (18 atoms): 3,120 s on 32 vCPUs (AMD EPYC).", "CCSD(T) in a triple-zeta basis, and MP2 in that and a quadruple-zeta one, in PySCF (16 atoms): 1,970 s on 16 vCPUs (AMD EPYC).", "CCSD(T) in a triple-zeta basis, and MP2 in that and a quadruple-zeta one, in PySCF, 2 runs (2 to 8 atoms): 4 to 32 s each on 4 vCPUs (AMD EPYC, Intel Xeon).", "CCSD(T) in a triple-zeta basis, and MP2 in that and a quadruple-zeta one, in PySCF (10 atoms): 478 s on 8 vCPUs (Intel Xeon)."]}